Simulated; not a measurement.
{"series": "Diffusion of Ni along the Σ5 (210)[001] symmetric tilt boundary of metals", "what_changes": "the host", "about": "These values are gathered from the members' own records, and the series may have further members that aren't given here. A pair of members is compared in the methods that have both. The methods disagree on it if two put it in opposite orders, each by more than any stated margin, and it's otherwise too close to tell if one is within that margin. Signs are counted likewise. A percentage is null where the mean size is within the margin. Agreement between methods doesn't show that they're right.", "quantities": [{"quantity": "activation energy in the easiest direction, in eV", "methods_and_checks": ["r²SCAN forms and saddles in the DFT code, from a learned potential's search, with the other methods as single points on those structures, scaled to their own lattices. They're at 0 K, with one defect in a small periodic cell. Each activation energy counts from the lowest state in its own cell, so a boundary that binds the mover can have a higher one than the crystal and still carry more. H, B, C, N and O were made to travel only as interstitials. This sort missed its lab check, of activation energies in metals. Differences between guests in one metal were off by 0.41 eV, or 148% of their measured size. Differences between metals' self-diffusion were off by 0.50 eV, or 54% of their measured size. Most guests' measurements are of the triple product, which includes segregation, and were compared with the route's top over the guest in the perfect crystal. The median of three of our higher-energy boundaries stood for a polycrystal. Each was taken in its easiest direction, though a real polycrystal needs the harder ones too."], "members": [{"member": "Al (fcc)", "r²SCAN": 1.21, "PBEsol": 1.07, "RPBE": 0.95}, {"member": "Cu (fcc)", "note": "For Ni in place of Cu, with one Cu vacancy, at the boundary: its highest hop along [001] moves 6 atoms at once, by 7.0 Å in all, in a cell only 8.8 Å wide, so its barrier may depend on that width.", "r²SCAN": 0.95, "PBEsol": 0.93, "RPBE": 0.78}, {"member": "Mo (bcc)", "r²SCAN": 1.84, "PBEsol": 1.99, "RPBE": 1.85}, {"member": "Rh (fcc)", "r²SCAN": 1.51, "PBEsol": 1.63, "RPBE": 1.41}, {"member": "Ag (fcc)", "note": "For Ni in place of Ag, with one Ag vacancy, at the boundary: in its lowest form the two sides have sheared by 0.4 Å, which one defect couldn't do to a wide boundary, so its energy depends on the cell's coverage. For Ni as an interstitial, or on a site beside an interstitial Ag atom, at the boundary: in this narrow cell it can travel through its periodic image, by a closed row of displaced atoms or by leaving a part of itself behind, which is no lone defect's route. Such forms, and the hops whose proposed paths do so, were set aside. For Ni as an interstitial, or on a site beside an interstitial Ag atom, at the boundary: its highest hop along [1-20] moves 3 atoms at once, by 6.3 Å in all, in a cell only 8.2 Å wide, so its barrier may depend on that width.", "r²SCAN": 0.94, "PBEsol": 1.06, "RPBE": 0.79}, {"member": "W (bcc)", "note": "For Ni as an interstitial, or on a site beside an interstitial W atom, at the boundary: its highest hop along [001] moves 6 atoms at once, by 7.1 Å in all, in a cell only 7.1 Å wide, so its barrier may depend on that width.", "r²SCAN": 1.84, "PBEsol": 1.88, "RPBE": 1.77}], "agreement": {"margin": 0.05, "all methods": {"on_each_member's_sign": {"agree": 6, "disagree": 0}, "on_each_pair's_order": {"agree": 12, "disagree": 0, "too_close_to_tell": 3}}, "PBEsol against r²SCAN": {"on_each_member's_sign": {"agree": 6, "disagree": 0}, "on_each_pair's_order": {"agree": 12, "disagree": 0, "too_close_to_tell": 3}, "mean_difference": 0.045, "mean_absolute_difference_as_percent_of_the_mean_size": 7.1, "mean_absolute_difference_in_changes_between_members_as_percent_of_their_mean_size": 26.1}, "RPBE against r²SCAN": {"on_each_member's_sign": {"agree": 6, "disagree": 0}, "on_each_pair's_order": {"agree": 13, "disagree": 0, "too_close_to_tell": 2}, "mean_difference": -0.123, "mean_absolute_difference_as_percent_of_the_mean_size": 9.2, "mean_absolute_difference_in_changes_between_members_as_percent_of_their_mean_size": 22.8}}}, {"quantity": "segregation energy of the lowest state, in eV (negative where it's bound)", "methods_and_checks": ["r²SCAN forms and saddles in the DFT code, from a learned potential's search, with the other methods as single points on those structures, scaled to their own lattices. They're at 0 K, with one defect in a small periodic cell. Each activation energy counts from the lowest state in its own cell, so a boundary that binds the mover can have a higher one than the crystal and still carry more. H, B, C, N and O were made to travel only as interstitials. This sort missed its lab check, of activation energies in metals. Differences between guests in one metal were off by 0.41 eV, or 148% of their measured size. Differences between metals' self-diffusion were off by 0.50 eV, or 54% of their measured size. Most guests' measurements are of the triple product, which includes segregation, and were compared with the route's top over the guest in the perfect crystal. The median of three of our higher-energy boundaries stood for a polycrystal. Each was taken in its easiest direction, though a real polycrystal needs the harder ones too."], "members": [{"member": "Al (fcc)", "r²SCAN": -0.97, "PBEsol": -0.99, "RPBE": -0.84}, {"member": "Cu (fcc)", "note": "For Ni in place of Cu, with one Cu vacancy, at the boundary: its highest hop along [001] moves 6 atoms at once, by 7.0 Å in all, in a cell only 8.8 Å wide, so its barrier may depend on that width.", "r²SCAN": 0.0, "PBEsol": 0.01, "RPBE": 0.0}, {"member": "Mo (bcc)", "r²SCAN": -1.54, "PBEsol": -1.49, "RPBE": -1.37}, {"member": "Rh (fcc)", "r²SCAN": -0.18, "PBEsol": -0.25, "RPBE": -0.19}, {"member": "Ag (fcc)", "note": "For Ni in place of Ag, with one Ag vacancy, at the boundary: in its lowest form the two sides have sheared by 0.4 Å, which one defect couldn't do to a wide boundary, so its energy depends on the cell's coverage. For Ni as an interstitial, or on a site beside an interstitial Ag atom, at the boundary: in this narrow cell it can travel through its periodic image, by a closed row of displaced atoms or by leaving a part of itself behind, which is no lone defect's route. Such forms, and the hops whose proposed paths do so, were set aside. For Ni as an interstitial, or on a site beside an interstitial Ag atom, at the boundary: its highest hop along [1-20] moves 3 atoms at once, by 6.3 Å in all, in a cell only 8.2 Å wide, so its barrier may depend on that width.", "r²SCAN": -0.29, "PBEsol": -0.29, "RPBE": -0.26}, {"member": "W (bcc)", "note": "For Ni as an interstitial, or on a site beside an interstitial W atom, at the boundary: its highest hop along [001] moves 6 atoms at once, by 7.1 Å in all, in a cell only 7.1 Å wide, so its barrier may depend on that width.", "r²SCAN": -2.21, "PBEsol": -2.11, "RPBE": -1.97}], "agreement": {"margin": 0.05, "all methods": {"on_each_member's_sign": {"agree": 5, "disagree": 0, "too_close_to_tell": 1}, "on_each_pair's_order": {"agree": 14, "disagree": 0, "too_close_to_tell": 1}}, "PBEsol against r²SCAN": {"on_each_member's_sign": {"agree": 5, "disagree": 0, "too_close_to_tell": 1}, "on_each_pair's_order": {"agree": 14, "disagree": 0, "too_close_to_tell": 1}, "mean_difference": 0.0117, "mean_absolute_difference_as_percent_of_the_mean_size": 4.8, "mean_absolute_difference_in_changes_between_members_as_percent_of_their_mean_size": 6.8}, "RPBE against r²SCAN": {"on_each_member's_sign": {"agree": 5, "disagree": 0, "too_close_to_tell": 1}, "on_each_pair's_order": {"agree": 15, "disagree": 0}, "mean_difference": 0.0933, "mean_absolute_difference_as_percent_of_the_mean_size": 11.2, "mean_absolute_difference_in_changes_between_members_as_percent_of_their_mean_size": 11.8}}}, {"quantity": "activation energy in the easiest direction less the perfect crystal's, in eV", "methods_and_checks": ["r²SCAN forms and saddles in the DFT code, from a learned potential's search, with the other methods as single points on those structures, scaled to their own lattices. They're at 0 K, with one defect in a small periodic cell. Each activation energy counts from the lowest state in its own cell, so a boundary that binds the mover can have a higher one than the crystal and still carry more. H, B, C, N and O were made to travel only as interstitials. This sort missed its lab check, of activation energies in metals. Differences between guests in one metal were off by 0.41 eV, or 148% of their measured size. Differences between metals' self-diffusion were off by 0.50 eV, or 54% of their measured size. Most guests' measurements are of the triple product, which includes segregation, and were compared with the route's top over the guest in the perfect crystal. The median of three of our higher-energy boundaries stood for a polycrystal. Each was taken in its easiest direction, though a real polycrystal needs the harder ones too."], "members": [{"member": "Al (fcc)", "r²SCAN": -0.54, "PBEsol": -0.56, "RPBE": -0.49}, {"member": "Cu (fcc)", "note": "For Ni in place of Cu, with one Cu vacancy, at the boundary: its highest hop along [001] moves 6 atoms at once, by 7.0 Å in all, in a cell only 8.8 Å wide, so its barrier may depend on that width.", "r²SCAN": -1.33, "PBEsol": -1.46, "RPBE": -1.2}, {"member": "Mo (bcc)", "r²SCAN": -2.2, "PBEsol": -1.87, "RPBE": -1.78}, {"member": "Rh (fcc)", "r²SCAN": -1.92, "PBEsol": -2.14, "RPBE": -1.79}, {"member": "Ag (fcc)", "note": "For Ni in place of Ag, with one Ag vacancy, at the boundary: in its lowest form the two sides have sheared by 0.4 Å, which one defect couldn't do to a wide boundary, so its energy depends on the cell's coverage. For Ni as an interstitial, or on a site beside an interstitial Ag atom, at the boundary: in this narrow cell it can travel through its periodic image, by a closed row of displaced atoms or by leaving a part of itself behind, which is no lone defect's route. Such forms, and the hops whose proposed paths do so, were set aside. For Ni as an interstitial, or on a site beside an interstitial Ag atom, at the boundary: its highest hop along [1-20] moves 3 atoms at once, by 6.3 Å in all, in a cell only 8.2 Å wide, so its barrier may depend on that width.", "r²SCAN": -0.7, "PBEsol": -0.94, "RPBE": -0.67}, {"member": "W (bcc)", "note": "For Ni as an interstitial, or on a site beside an interstitial W atom, at the boundary: its highest hop along [001] moves 6 atoms at once, by 7.1 Å in all, in a cell only 7.1 Å wide, so its barrier may depend on that width.", "r²SCAN": -3.24, "PBEsol": -2.89, "RPBE": -2.76}], "agreement": {"margin": 0.05, "all methods": {"on_each_member's_sign": {"agree": 6, "disagree": 0}, "on_each_pair's_order": {"agree": 14, "disagree": 1}}, "PBEsol against r²SCAN": {"on_each_member's_sign": {"agree": 6, "disagree": 0}, "on_each_pair's_order": {"agree": 14, "disagree": 1}, "mean_difference": 0.0117, "mean_absolute_difference_as_percent_of_the_mean_size": 13.0, "mean_absolute_difference_in_changes_between_members_as_percent_of_their_mean_size": 25.3}, "RPBE against r²SCAN": {"on_each_member's_sign": {"agree": 6, "disagree": 0}, "on_each_pair's_order": {"agree": 14, "disagree": 0, "too_close_to_tell": 1}, "mean_difference": 0.207, "mean_absolute_difference_as_percent_of_the_mean_size": 12.5, "mean_absolute_difference_in_changes_between_members_as_percent_of_their_mean_size": 18.1}}}, {"quantity": "activation energy of that mover's dilute flux in the easiest direction less the perfect crystal's, in eV (with the segregation energy counted)", "methods_and_checks": ["r²SCAN forms and saddles in the DFT code, from a learned potential's search, with the other methods as single points on those structures, scaled to their own lattices. They're at 0 K, with one defect in a small periodic cell. Each activation energy counts from the lowest state in its own cell, so a boundary that binds the mover can have a higher one than the crystal and still carry more. H, B, C, N and O were made to travel only as interstitials. This sort missed its lab check, of activation energies in metals. Differences between guests in one metal were off by 0.41 eV, or 148% of their measured size. Differences between metals' self-diffusion were off by 0.50 eV, or 54% of their measured size. Most guests' measurements are of the triple product, which includes segregation, and were compared with the route's top over the guest in the perfect crystal. The median of three of our higher-energy boundaries stood for a polycrystal. Each was taken in its easiest direction, though a real polycrystal needs the harder ones too."], "members": [{"member": "Al (fcc)", "r²SCAN": -1.51, "PBEsol": -1.55, "RPBE": -1.33}, {"member": "Cu (fcc)", "note": "For Ni in place of Cu, with one Cu vacancy, at the boundary: its highest hop along [001] moves 6 atoms at once, by 7.0 Å in all, in a cell only 8.8 Å wide, so its barrier may depend on that width.", "r²SCAN": -1.33, "PBEsol": -1.45, "RPBE": -1.2}, {"member": "Mo (bcc)", "r²SCAN": -3.74, "PBEsol": -3.36, "RPBE": -3.15}, {"member": "Rh (fcc)", "r²SCAN": -2.11, "PBEsol": -2.39, "RPBE": -1.98}, {"member": "Ag (fcc)", "note": "For Ni in place of Ag, with one Ag vacancy, at the boundary: in its lowest form the two sides have sheared by 0.4 Å, which one defect couldn't do to a wide boundary, so its energy depends on the cell's coverage. For Ni as an interstitial, or on a site beside an interstitial Ag atom, at the boundary: in this narrow cell it can travel through its periodic image, by a closed row of displaced atoms or by leaving a part of itself behind, which is no lone defect's route. Such forms, and the hops whose proposed paths do so, were set aside. For Ni as an interstitial, or on a site beside an interstitial Ag atom, at the boundary: its highest hop along [1-20] moves 3 atoms at once, by 6.3 Å in all, in a cell only 8.2 Å wide, so its barrier may depend on that width.", "r²SCAN": -0.99, "PBEsol": -1.23, "RPBE": -0.93}, {"member": "W (bcc)", "note": "For Ni as an interstitial, or on a site beside an interstitial W atom, at the boundary: its highest hop along [001] moves 6 atoms at once, by 7.1 Å in all, in a cell only 7.1 Å wide, so its barrier may depend on that width.", "r²SCAN": -5.45, "PBEsol": -5.0, "RPBE": -4.73}], "agreement": {"margin": 0.05, "all methods": {"on_each_member's_sign": {"agree": 6, "disagree": 0}, "on_each_pair's_order": {"agree": 15, "disagree": 0}}, "PBEsol against r²SCAN": {"on_each_member's_sign": {"agree": 6, "disagree": 0}, "on_each_pair's_order": {"agree": 15, "disagree": 0}, "mean_difference": 0.025, "mean_absolute_difference_as_percent_of_the_mean_size": 10.0, "mean_absolute_difference_in_changes_between_members_as_percent_of_their_mean_size": 18.6}, "RPBE against r²SCAN": {"on_each_member's_sign": {"agree": 6, "disagree": 0}, "on_each_pair's_order": {"agree": 15, "disagree": 0}, "mean_difference": 0.302, "mean_absolute_difference_as_percent_of_the_mean_size": 12.0, "mean_absolute_difference_in_changes_between_members_as_percent_of_their_mean_size": 15.7}}}]}